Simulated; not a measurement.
{"title": "O dissolved in TiSi₂, between its sites and at its vacancies", "series": ["Light impurities in TiSi₂, at Si vacancies", "Light impurities in TiSi₂, at Ti vacancies", "Light impurities in TiSi₂, between the sites", "O in silicides, at vacancies", "O in silicides, between the sites"], "method": "Plane-wave PAW DFT in VASP 6.6.1, in a neutral periodic cell of the ideal crystal, of fixed size, with no spin–orbit coupling. The supercells have no spin, though PBEsol tested the guest's main structures for a moment. The learned potentials PET-OMat-S 1.0 and PET-MAD-S 1.6 proposed structures and shaped the optimiser's steps, and give none of the values. r²SCAN relaxed them with quicker settings: a coarse 2×2×2 k-mesh, a smearing of 0.2 eV, a cutoff of 400 eV, and softer PAW datasets, some with fewer semicore shells. Those also gave the guest's force constants, by central differences with the host held still. Its final energies are single points at 500 eV, with the recommended or harder datasets, on a 5×5×5 mesh in the coarse mesh's density (Harris's energy), extrapolated from a smearing of 0.1 eV to none. For those each structure was given any symmetry that it had within 0.1 Å, and stretched to those datasets' lattice, which was relaxed at 800 eV. r²SCAN+rVV10, PBEsol and RPBE gave single points at those structures on the coarse mesh, stretched to each one's own lattice (for r²SCAN+rVV10 only to first order, by the pressure), and take r²SCAN's correction for the mesh and its force constants. Each relaxed its own gases and elements.", "search": "Each potential relaxed the guest from starts all over the crystal and within 2.8 Å of each vacancy, and shook the lowest forms. Forms with a neighbour of another element in the vacancy, and the guest at that neighbour's site, were also sought. r²SCAN screened the unlike low ones by single points, and relaxed the likeliest. A lower form can be missed, and the guest meets no other defect or guest. Twenty random cases were searched again, harder and from another seed but with the same potentials. They gave no lower interstitial, and one trap that was 0.04 eV lower. ", "definitions": "A solution energy is that of putting one guest atom in the crystal, in the lowest form found, and is positive where that costs energy. It's static unless it has the zero-point energies, of the guest and the gas alone. At a vacancy the guest may take the empty site or lie beside it, and the removed atom joins its own pure element (diamond-cubic Si; hexagonal close-packed Ti), so those energies are lower in a crystal that is poor in that element, and the sites are not for one equilibrium. A binding energy is that gained when an interstitial guest meets a vacancy that is already there. A solubility is the guests per host atom in equilibrium with 1 bar of each named gas, for an ideal gas and guests that don't meet. Above about −2 it only says how far the guest's activity must fall for the solution to be dilute, and any compound that the guest forms with the host would cap it. Values at a temperature count the guest's own harmonic vibrations and its equivalent places, but not the host's vibrations, expansion, melting or changes of phase, which can be worth a decade or two. A relaxation volume is the defect's swelling of the crystal at a fixed shape: the rise in the cell's pressure times its volume, over the bulk modulus for an even scaling of the perfect crystal. A free crystal's can differ much where the crystal is anisotropic or its atoms shift under pressure, and a small one even in sign. The strain energy is roughly what the even swelling would release, and hasn't been taken off.", "known_errors": "We found no sound measurement for this sort of guest and host, so these values are unchecked. In tests, a still finer mesh moved solution and binding energies by up to 0.07 eV (6%) in eight cases, harder datasets at 600 eV by up to 0.04 eV (1%) in six, and a self-consistent density moved five solution energies by up to 0.03 eV (1%). Seventeen metals' vacancies were within 3% of a second program's. The fine mesh's own correction can be 0.6 eV (20 to 60%), so the other methods, which borrow it, aren't wholly independent. The cell's size wasn't tested. Relaxation volumes come from the coarse mesh, and were up to 12% off for five interstitials, and probably about 20% for copper's vacancy, though one doubtful test gave 50%.", "host": {"name": "TiSi₂", "structure": "the C54 phase", "space_group": "Fddd (70)", "r²SCAN lattice constants, Å": [4.783, 8.236, 8.526], "r²SCAN bulk modulus, under a uniform stretch with no relaxation, GPa": 151, "supercell": "96 sites, about 12 Å or more from their images", "formation energy, eV per atom": {"r²SCAN": -0.52, "r²SCAN+rVV10": -0.55, "PBEsol": -0.67, "RPBE": -0.52}, "r²SCAN mean Bader charges, e": {"Ti": 1.23, "Si": -0.62}}, "forms": {"as an interstitial": {"solution energy, eV": {"from O₂ gas": {"static": {"r²SCAN": -1.05, "r²SCAN+rVV10": -1.14, "PBEsol": -1.04, "RPBE": -0.53}, "with zero-point energies": {"r²SCAN": -1.02, "r²SCAN+rVV10": -1.11, "PBEsol": -1.0, "RPBE": -0.5}}, "from H₂O, leaving H₂": {"static": {"r²SCAN": 1.43, "r²SCAN+rVV10": 1.35, "PBEsol": 1.6, "RPBE": 1.83}, "with zero-point energies": {"r²SCAN": 1.21, "r²SCAN+rVV10": 1.13, "PBEsol": 1.38, "RPBE": 1.62}}}, "agreement": "r²SCAN, r²SCAN+rVV10, PBEsol and RPBE put the static solution energy from O₂ gas from -1.14 to -0.53 eV, a spread of 58% of r²SCAN's value.", "log₁₀ of the solubility in this form": {"under O₂": {"100 °C": {"r²SCAN": 9.3, "r²SCAN+rVV10": 10.5, "PBEsol": 9.0, "RPBE": 2.1}, "400 °C": {"r²SCAN": 3.1, "r²SCAN+rVV10": 3.8, "PBEsol": 2.9, "RPBE": -0.8}, "800 °C": {"r²SCAN": 0.4, "r²SCAN+rVV10": 0.8, "PBEsol": 0.2, "RPBE": -2.1}}, "under H₂O and H₂": {"100 °C": {"r²SCAN": -19.0, "r²SCAN+rVV10": -17.8, "PBEsol": -21.4, "RPBE": -24.6}, "400 °C": {"r²SCAN": -11.4, "r²SCAN+rVV10": -10.7, "PBEsol": -12.8, "RPBE": -14.5}, "800 °C": {"r²SCAN": -7.7, "r²SCAN+rVV10": -7.3, "PBEsol": -8.6, "RPBE": -9.7}}}, "r²SCAN's lowest form": {"form": "The guest lies 1.44 Å from the nearest site, which is one of Si.", "guest's nearest atoms' distances, Å": {"Si": [1.75, 1.75], "Ti": [1.94]}, "guest's Bader charge, e": -1.68, "guest's Bader volume, Å³": 10.1, "quanta of the guest's vibrations, meV": [30, 65, 75], "relaxation volume, Å³": 9.2, "strain energy of the fixed cell, eV": 0.03, "atoms around the guest (x y z from it, Å)": "Si -1.34 0.99 -0.56; Si 1.34 -0.99 -0.56; Ti 0.00 0.00 1.94; Ti -1.16 -2.01 -0.36; Ti 1.16 2.01 -0.36; Si 0.02 1.36 -2.59; Si -0.02 -1.36 -2.59; Si 2.40 -1.34 1.78; Si -2.40 1.34 1.78; Si 2.40 1.33 1.79; Si -2.40 -1.33 1.79; Si -0.01 2.81 1.79; Si 0.01 -2.81 1.79; Ti 2.40 0.01 -2.54; Ti -2.40 -0.01 -2.54"}, "other low forms": [{"static energy over that form, eV": {"r²SCAN": 0.04, "r²SCAN+rVV10": 0.04, "PBEsol": 0.09, "RPBE": 0.07}, "in r²SCAN": {"form": "The guest lies 1.26 Å from the nearest site, which is one of Si.", "guest's nearest atoms' distances, Å": {"Si": [1.68, 1.68]}, "guest's Bader charge, e": -1.73, "guest's Bader volume, Å³": 10.3, "quanta of the guest's vibrations, meV": [33, 41, 95], "relaxation volume, Å³": 8.5, "strain energy of the fixed cell, eV": 0.03, "atoms around the guest (x y z from it, Å)": "Si -0.85 -0.55 -1.34; Si 0.85 0.55 1.34; Ti -1.74 -0.97 1.04; Ti 1.74 0.97 -1.04; Si -1.83 1.81 1.09; Si 1.83 -1.81 -1.09; Si -0.63 2.51 -1.06; Si 0.63 -2.51 1.06; Ti 3.00 -1.05 1.09; Ti -3.00 1.05 -1.09; Ti -0.59 -3.14 -1.09; Ti 0.59 3.14 1.09; Ti -0.61 1.06 3.25; Ti 0.61 -1.06 -3.25"}}]}, "at the Si vacancy": {"lone vacancy's formation energy, eV": {"r²SCAN": 2.46, "r²SCAN+rVV10": 2.6, "PBEsol": 2.92, "RPBE": 2.37}, "solution energy, with the making of the vacancy, eV": {"from O₂ gas": {"static": {"r²SCAN": -0.59, "r²SCAN+rVV10": -0.58, "PBEsol": -0.14, "RPBE": -0.09}, "with zero-point energies": {"r²SCAN": -0.56, "r²SCAN+rVV10": -0.55, "PBEsol": -0.11, "RPBE": -0.06}}, "from H₂O, leaving H₂": {"static": {"r²SCAN": 1.89, "r²SCAN+rVV10": 1.91, "PBEsol": 2.49, "RPBE": 2.27}, "with zero-point energies": {"r²SCAN": 1.67, "r²SCAN+rVV10": 1.69, "PBEsol": 2.27, "RPBE": 2.06}}}, "binding energy, eV": {"static": {"r²SCAN": 2.0, "r²SCAN+rVV10": 2.03, "PBEsol": 2.03, "RPBE": 1.93}, "with zero-point energies": {"r²SCAN": 2.0, "r²SCAN+rVV10": 2.04, "PBEsol": 2.03, "RPBE": 1.93}}, "agreement": "r²SCAN, r²SCAN+rVV10, PBEsol and RPBE put the static binding energy from 1.93 to 2.03 eV, a spread of 5% of r²SCAN's value.", "log₁₀ of the vacancies per host atom that would trap half of the guests": {"100 °C": {"r²SCAN": -27.4, "r²SCAN+rVV10": -27.9, "PBEsol": -27.9, "RPBE": -26.6}, "400 °C": {"r²SCAN": -15.3, "r²SCAN+rVV10": -15.5, "PBEsol": -15.6, "RPBE": -14.9}, "800 °C": {"r²SCAN": -9.7, "r²SCAN+rVV10": -9.8, "PBEsol": -9.9, "RPBE": -9.4}}, "in r²SCAN": {"form": "The guest lies 1.29 Å from the nearest site, which is one of Si. Site with no atom of its own within 0.7 Å: Si (1.3 Å from the guest).", "guest's nearest atoms' distances, Å": {"Si": [1.74], "Ti": [1.91, 2.2]}, "guest's Bader charge, e": -1.47, "guest's Bader volume, Å³": 11.4, "quanta of the guest's vibrations, meV": [33, 56, 70], "relaxation volume, Å³": 3.1, "strain energy of the fixed cell, eV": 0.0, "atoms around the guest (x y z from it, Å)": "Si -1.35 -1.02 0.42; Ti -0.07 -0.12 -1.90; Ti -1.20 1.82 0.29; Ti 1.09 -2.08 0.28; Si -0.12 1.23 2.56; Si -0.06 -1.45 2.50; Si -0.07 2.68 -1.86; Si 2.37 1.23 -1.91; Si 2.32 -1.46 -1.87; Si -2.47 1.21 -1.86; Ti 2.30 -0.12 2.43; Si -2.47 -1.46 -1.85; Si 1.13 3.21 0.29; Si -0.08 -2.91 -1.85; Ti -2.48 -0.13 2.46"}}, "at the Ti vacancy": {"lone vacancy's formation energy, eV": {"r²SCAN": 4.17, "r²SCAN+rVV10": 4.26, "PBEsol": 4.15, "RPBE": 3.83}, "solution energy, with the making of the vacancy, eV": {"from O₂ gas": {"static": {"r²SCAN": 1.51, "r²SCAN+rVV10": 1.5, "PBEsol": 1.62, "RPBE": 1.76}, "with zero-point energies": {"r²SCAN": 1.53, "r²SCAN+rVV10": 1.52, "PBEsol": 1.64, "RPBE": 1.79}}, "from H₂O, leaving H₂": {"static": {"r²SCAN": 4.0, "r²SCAN+rVV10": 3.99, "PBEsol": 4.25, "RPBE": 4.13}, "with zero-point energies": {"r²SCAN": 3.77, "r²SCAN+rVV10": 3.76, "PBEsol": 4.03, "RPBE": 3.91}}}, "binding energy, eV": {"static": {"r²SCAN": 1.61, "r²SCAN+rVV10": 1.62, "PBEsol": 1.5, "RPBE": 1.54}, "with zero-point energies": {"r²SCAN": 1.62, "r²SCAN+rVV10": 1.63, "PBEsol": 1.51, "RPBE": 1.54}}, "agreement": "r²SCAN, r²SCAN+rVV10, PBEsol and RPBE put the static binding energy from 1.50 to 1.62 eV, a spread of 7% of r²SCAN's value.", "log₁₀ of the vacancies per host atom that would trap half of the guests": {"100 °C": {"r²SCAN": -22.3, "r²SCAN+rVV10": -22.4, "PBEsol": -20.9, "RPBE": -21.4}, "400 °C": {"r²SCAN": -12.5, "r²SCAN+rVV10": -12.6, "PBEsol": -11.8, "RPBE": -12.1}, "800 °C": {"r²SCAN": -8.0, "r²SCAN+rVV10": -8.0, "PBEsol": -7.6, "RPBE": -7.7}}, "in r²SCAN": {"form": "The guest lies 1.46 Å from the nearest site, which is one of Ti. Site with no atom of its own within 0.7 Å: Ti (1.5 Å from the guest).", "guest's nearest atoms' distances, Å": {"Si": [1.72, 1.72]}, "guest's Bader charge, e": -1.64, "guest's Bader volume, Å³": 12.3, "quanta of the guest's vibrations, meV": [22, 56, 76], "relaxation volume, Å³": 1.9, "strain energy of the fixed cell, eV": 0.0, "atoms around the guest (x y z from it, Å)": "Si 1.27 -0.87 0.77; Si -1.27 0.87 0.77; Ti 1.18 2.05 0.68; Ti -1.18 -2.05 0.68; Si 0.01 1.35 2.85; Si -0.01 -1.35 2.85; Si 2.43 1.39 -1.47; Si -2.43 -1.39 -1.47; Si 2.46 -1.37 -1.52; Si -2.46 1.37 -1.52; Si 0.02 2.85 -1.49; Si -0.02 -2.85 -1.49"}}}, "run_times": ["a perfect crystal, relaxed in r²SCAN in VASP, 4 runs (2 to 6 atoms): 74 to 2,178 s each on 32 vCPUs (AMD EPYC, Intel Xeon).", "a perfect crystal, relaxed in PBEsol in VASP, 3 runs (2 to 6 atoms): 35 to 829 s each on 32 vCPUs (AMD EPYC).", "a perfect crystal, relaxed in RPBE in VASP, 3 runs (2 to 6 atoms): 33 to 1,400 s each on 32 vCPUs (AMD EPYC, Intel Xeon).", "a perfect crystal, relaxed in r²SCAN+rVV10 in VASP, 3 runs (2 to 6 atoms): 77 to 1,338 s each on 32 vCPUs (AMD EPYC).", "a reference gas, relaxed in r²SCAN in VASP, with its vibrations, 3 runs (2 to 3 atoms): 197 to 478 s each on 16 vCPUs (AMD EPYC).", "a reference gas, relaxed in PBEsol in VASP, with its vibrations, 3 runs (2 to 3 atoms): 195 to 297 s each on 16 vCPUs (AMD EPYC, Intel Xeon).", "a reference gas, relaxed in RPBE in VASP, with its vibrations, 3 runs (2 to 3 atoms): 90 to 297 s each on 16 vCPUs (AMD EPYC, Intel Xeon).", "a reference gas, relaxed in r²SCAN+rVV10 in VASP, with its vibrations, 3 runs (2 to 3 atoms): 550 to 1,077 s each on 16 vCPUs (AMD EPYC).", "single points in r²SCAN and r²SCAN+rVV10 in VASP, with Bader charges by critic2, and r²SCAN's levels on the fine mesh, 13 runs (95 to 97 atoms): 1,942 to 8,375 s each on 32 vCPUs (AMD EPYC, Intel Xeon).", "a PBEsol single point in VASP, on the coarse mesh, 13 runs (95 to 97 atoms): 279 to 807 s each on 16 vCPUs (AMD EPYC, Intel Xeon).", "a RPBE single point in VASP, on the coarse mesh, 13 runs (95 to 97 atoms): 398 to 736 s each on 16 vCPUs (AMD EPYC, Intel Xeon).", "a search for forms and paths with the learned potential PET-OMat-S 1.0, which only proposes structures (97 atoms): 704 s on 8 vCPUs (AMD EPYC).", "a search for forms and paths with the learned potential PET-MAD-S 1.6, which only proposes structures (97 atoms): 941 s on 8 vCPUs (AMD EPYC).", "the choice of the next runs, with any further paths from the learned potential PET-OMat-S 1.0, 9 runs: 2 to 31 s each on 4 vCPUs (AMD EPYC, Intel Xeon).", "a r²SCAN single point in VASP, to screen a proposed structure, 46 runs (95 to 97 atoms): 351 to 1,009 s each on 16 vCPUs (AMD EPYC, Intel Xeon).", "a r²SCAN relaxation in VASP, with the guest's force constants, 10 runs (96 to 97 atoms): 1,053 to 2,429 s each on 32 vCPUs (AMD EPYC, Intel Xeon).", "a r²SCAN search for a saddle in VASP, with the guest's force constants and a descent to its ends, 7 runs (97 atoms): 1,709 to 5,329 s each on 32 vCPUs (AMD EPYC, Intel Xeon).", "a r²SCAN search for a saddle in VASP, from an elastic band, with the guest's force constants and a descent to its ends (97 atoms): 8,063 s on 32 vCPUs (AMD EPYC).", "PBEsol single points in VASP, with and without spin, 4 runs (96 to 97 atoms): 731 to 1,546 s each on 16 vCPUs (AMD EPYC, Intel Xeon).", "a search for single sites' forms with the learned potential PET-MAD-S 1.6, which only proposes structures, 2 runs (95 atoms): 234 to 394 s each on 4 vCPUs (AMD EPYC).", "a search for single sites' forms with the learned potential PET-OMat-S 1.0, which only proposes structures, 2 runs (95 atoms): 161 to 222 s each on 4 vCPUs (AMD EPYC).", "a r²SCAN relaxation in VASP, 2 runs (95 atoms): 651 to 795 s each on 32 vCPUs (AMD EPYC).", "a search for the guest's forms at a vacancy with the learned potential PET-OMat-S 1.0, which only proposes structures, 4 runs (96 atoms): 107 to 195 s each on 8 vCPUs (AMD EPYC).", "a search for the guest's forms at a vacancy with the learned potential PET-MAD-S 1.6, which only proposes structures, 2 runs (96 atoms): 138 to 199 s each on 8 vCPUs (AMD EPYC, Intel Xeon)."]}